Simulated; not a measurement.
{"material": "Pnma YCuS₂(100) on Pnma CuSbS₂(001)", "family": "junctions of semiconductors and insulators", "design": {"substrate": "CuSbS2", "film": "YCuS2", "fit": 1}, "method": "One abrupt interface between two stoichiometric slabs in vacuum, at 0 K, with the film strained to the substrate. Indices are on the axes of each space group's standard setting. Each crystal was relaxed beforehand in r²SCAN+rVV10 in VASP. The learned potential PET-MAD ranked its faces and endings, and with D3 chose the arrangement, and but for magnetic metals and some other magnets set the film's thinning and inner displacements and each slab's far face, which DFT holds as they are. r²SCAN+rVV10 in our DFT code (PAW, 480 eV, dipole correction) relaxed up to 6 Å on each side of the interface, and the same atoms of each slab alone, for up to three pairs of endings. The values are those of the pair with the highest work of separation less the cost of its two cuts, which is the potential's less what the bare slabs gain in DFT. Band edges are those of the unstrained bulk crystals in HSE06, plus any spin–orbit shift from r²SCAN in VASP, lined up by the atoms' potentials in each slab's middle, and followed to the interface along any field there.", "check_against_measurements": {"summary": "The valence offsets were compared with published measurements on 103 pairs, whatever face was measured, and the conduction offsets on 40, many of them derived from measured gaps. They were 0.91 and 0.93 eV off (root mean square). Half of the valence offsets were within 0.38 eV, but 19 missed by over 1 eV, and the worst by 3.9 eV. Sorted afterwards, those with a face that is said to be made neutral by a partly filled plane, or with a warning of a field, did no better than predicting no change, and those with a gap of over 6 eV were about 1.2 eV off. The work and the dipole are unchecked. About a fifth of the library was added after this comparison: most of its magnets, ordered alloys and semimetals, every crystal of over 24 atoms, and those with Pr, Nd or a noble gas.", "properties": {"valence offset": {"bar": "missed, with a mean error in a change of 0.92 eV, against a bar of 0.35 and 1.76 for predicting no change", "least_change_taken_as_resolved": "0.95 eV"}, "conduction offset": {"bar": "missed, with a mean error in a change of 0.70 eV, against a bar of 0.35 and 1.42 for predicting no change", "least_change_taken_as_resolved": "0.95 eV"}}}, "warnings": ["Nothing tests how far the two crystals would react in time, or whether this interface could be grown. Other faces, endings or oxygen contents can give very different values."], "substrate": {"formula": "CuSbS2", "space_group": "Pnma", "lattice_lengths_A": [6.042, 3.769, 14.415], "face": "(001)", "cells_in_the_ending": 1, "outer_planes_before_relaxing": "CuS, S at 1.2 Å, Sb at 1.7 Å", "on_the_relaxed_bare_face": "each element's outermost atom lies at a depth of 0.0 Å for S, 0.6 Å for Cu and 1.6 Å for Sb", "hse06_gap_eV": 1.64, "r2scan_rvv10_gap_without_spin_orbit_coupling_eV": 1.0, "spin_orbit_coupling_included": true, "bare_ionisation_energy_eV": 5.86, "bare_electron_affinity_eV": 4.22}, "film": {"formula": "YCuS2", "space_group": "Pnma", "lattice_lengths_A": [13.398, 3.93, 6.229], "face": "(100)", "cells_in_the_ending": 1, "outer_planes_before_relaxing": "S, Y at 0.9 Å, CuS at 2.2 Å", "on_the_relaxed_bare_face": "each element's outermost atom lies at a depth of 0.0 Å for S, 1.1 Å for Y and 2.1 Å for Cu", "note": "The lattice lengths are the unstrained crystal's, and the bare levels the strained film's.", "hse06_gap_eV": 2.65, "r2scan_rvv10_gap_without_spin_orbit_coupling_eV": 1.89, "spin_orbit_coupling_included": true, "bare_ionisation_energy_eV": 6.24, "bare_electron_affinity_eV": 3.59}, "fit": "1 cell of YCuS₂(100) on 1 of CuSbS₂(001), with [010] along [010], in 22.8 Å² and 56 atoms; the film is strained by −3.0% and −4.1% in the plane and +3.8% along its normal", "values": {"valence_offset_eV": -0.36, "conduction_offset_eV": 0.65, "work_of_separation_J_per_m2": 0.83, "shortest_distance_across_A": 2.29, "interface_dipole_eV": 0.02, "alignment": "straddling (type I), with the lower conduction edge in CuSbS₂ and the higher valence edge in CuSbS₂"}, "standard_errors": {}, "definitions": {"valence_offset_eV": "The film's valence edge less the substrate's.", "conduction_offset_eV": "The film's conduction edge less the substrate's.", "work_of_separation_J_per_m2": "The energy to part the interface into two relaxed slabs, with the film still strained.", "shortest_distance_across_A": "The shortest distance between an atom of the substrate and one of the film.", "interface_dipole_eV": "How far joining raises the film's levels against the substrate's, from where a common vacuum level puts them."}, "search": ["the learned potential PET-MAD, with D3's dispersion, relaxed 32 placings of 2 pairs of endings, and has a work of separation of 0.86 J/m² for this one", "CuSbS₂ ends, before relaxing and in one cell of its face, in CuS, S at 1.2 Å, Sb at 1.7 Å", "YCuS₂ ends, before relaxing and in one cell of its face, in S, Y at 0.9 Å, CuS at 2.2 Å"], "other_endings": ["in the same DFT with CuSbS₂ ending in Sb, S at 0.5 Å, CuS at 1.6 Å, which ranks 0.15 J/m² behind: valence offset −0.70 eV, conduction offset +0.31 eV, dipole +0.44 eV and work of separation 0.67 J/m², with a bare ionisation energy of 5.11 eV for CuSbS₂ and Y–S nearest across (its joined cell's furthest atom, of S, moved 0.37 Å)"], "bonding": "shortest distance across 2.29 Å (S–Cu, the film's atom first); contacts within 1.17 times their covalent radii and 0.7 Å of both atoms' shortest: S–Cu 4.4 per nm² at 2.29 Å, Y–S 4.4 per nm² at 2.97 Å", "structure": {"cell_A": [[3.769, 0.0, 0.0], [0.0, 6.042, 0.0], [0.0, 0.0, 61.44]], "symbols": "S Cu S Sb Sb S Cu S S Cu S Sb Sb S Cu S S Cu S Sb Sb S Cu S S Cu S Sb Sb S Cu S S Y Cu S S Cu Y S S Y Cu S S Cu Y S S Y Cu S S Cu Y S", "substrate_atoms": 32, "positions_from_the_learned_potential_A": [[0.94, 2.34, 6.69], [0.94, 4.45, 7.35], [2.83, 5.47, 7.78], [2.83, 1.81, 8.33], [0.94, 4.44, 10.31], [0.94, 0.79, 10.77], [2.83, 1.51, 11.84], [2.83, 3.78, 11.93], [2.83, 0.76, 13.99], [2.83, 4.53, 14.08], [0.94, 3.77, 15.16], [0.94, 1.37, 15.65], [2.83, 4.67, 17.48], [2.83, 2.27, 17.96], [0.94, 1.52, 19.05], [0.94, 5.28, 19.13], [0.94, 2.26, 21.2], [0.94, 4.54, 21.29], [2.83, 5.29, 22.37], [2.83, 1.65, 22.85], [0.94, 4.39, 24.69], [0.94, 0.75, 25.17], [2.83, 1.51, 26.25], [2.83, 3.78, 26.34], [2.83, 0.76, 28.41], [2.83, 4.53, 28.49], [0.95, 3.77, 29.58], [0.99, 1.34, 30.05], [2.83, 4.65, 31.89], [2.7, 2.22, 32.24], [0.85, 1.48, 33.45], [1.03, 5.24, 33.63], [1.71, 5.5, 54.75], [3.59, 4.12, 53.65], [1.71, 0.23, 52.62], [1.71, 2.52, 52.41], [3.59, 5.5, 51.36], [3.59, 1.75, 51.24], [1.71, 4.02, 50.04], [3.59, 2.45, 49.08], [1.71, 5.48, 47.78], [3.6, 1.01, 46.82], [1.71, 4.72, 45.64], [1.71, 2.42, 45.44], [3.6, 5.51, 44.47], [3.6, 3.21, 44.27], [1.71, 0.87, 43.09], [3.6, 2.44, 42.12], [1.71, 5.46, 40.83], [3.6, 3.89, 39.87], [1.7, 0.12, 38.66], [1.72, 2.44, 38.56], [3.58, 5.36, 37.49], [3.61, 1.63, 37.46], [1.67, 3.86, 36.15], [3.56, 2.27, 35.31]], "relaxed_positions_A": [[0.94, 2.34, 6.69], [0.94, 4.45, 7.35], [2.83, 5.47, 7.78], [2.83, 1.81, 8.33], [0.94, 4.44, 10.31], [0.94, 0.79, 10.77], [2.83, 1.51, 11.84], [2.83, 3.78, 11.93], [2.83, 0.76, 13.99], [2.83, 4.53, 14.08], [0.94, 3.77, 15.16], [0.94, 1.37, 15.65], [2.83, 4.67, 17.48], [2.83, 2.27, 17.96], [0.94, 1.52, 19.05], [0.94, 5.28, 19.13], [0.94, 2.26, 21.2], [0.94, 4.54, 21.29], [2.83, 5.29, 22.37], [2.83, 1.65, 22.85], [0.94, 4.39, 24.69], [0.94, 0.75, 25.17], [2.83, 1.51, 26.25], [2.83, 3.78, 26.34], [2.83, 0.76, 28.41], [2.83, 4.53, 28.49], [0.94, 3.78, 29.58], [0.98, 1.36, 30.06], [2.89, 4.62, 31.91], [2.7, 2.19, 32.25], [0.86, 1.45, 33.47], [1.05, 5.22, 33.63], [1.7, 5.51, 54.77], [3.59, 4.13, 53.67], [1.71, 0.24, 52.64], [1.7, 2.53, 52.43], [3.59, 5.51, 51.38], [3.59, 1.76, 51.26], [1.7, 4.03, 50.06], [3.59, 2.46, 49.1], [1.71, 5.49, 47.8], [3.59, 1.02, 46.84], [1.71, 4.73, 45.66], [1.71, 2.43, 45.46], [3.59, 5.52, 44.49], [3.59, 3.22, 44.29], [1.71, 0.88, 43.11], [3.59, 2.45, 42.15], [1.7, 5.47, 40.85], [3.59, 3.9, 39.9], [1.69, 0.11, 38.68], [1.71, 2.42, 38.59], [3.57, 5.36, 37.5], [3.6, 1.62, 37.5], [1.67, 3.83, 36.19], [3.56, 2.24, 35.34]], "largest_force_eV_per_A": 0.042}, "notes_on_the_results": {"warnings": ["In the slab of YCuS₂, the elements' potentials have shifted from the bulk's by amounts that differ by 0.33 eV, and their mean places its edges."]}, "run_times": ["structure search with the learned potential PET-MAD and D3 (56 atoms): 131 s on 16 vCPUs (AMD EPYC).", "r²SCAN+rVV10 potentials and edges of a bulk crystal in our DFT code, 2 runs (16 atoms): 5 to 7 s each on 16 vCPUs (AMD EPYC).", "HSE06 band edges of a bulk crystal in our DFT code, 2 runs (16 atoms): 10 to 11 s each on 16 vCPUs (AMD EPYC).", "r²SCAN+rVV10 relaxation of a slab in our DFT code, 5 runs (24 to 56 atoms): 19 to 89 s each on 16 vCPUs (AMD EPYC, Intel Xeon).", "r²SCAN+rVV10 single point of a slab in our DFT code, 5 runs (24 to 56 atoms): 9 to 80 s each on 16 vCPUs (AMD EPYC, Intel Xeon)."]}